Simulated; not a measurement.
{"material": "P-1 Te₃SeO₈(001) on Pmn2₁ Cu₂CdSiS₄(010)", "family": "junctions of semiconductors and insulators", "design": {"substrate": "Cu2CdSiS4", "film": "Te3SeO8", "fit": 1}, "method": "One abrupt interface between two stoichiometric slabs in vacuum, at 0 K, with the film strained to the substrate. Indices are on the axes of each space group's standard setting. Each crystal was relaxed beforehand in r²SCAN+rVV10 in VASP. The learned potential PET-MAD ranked its faces and endings, and with D3 chose the arrangement, and but for magnetic metals and some other magnets set the film's thinning and inner displacements and each slab's far face, which DFT holds as they are. r²SCAN+rVV10 in our DFT code (PAW, 480 eV, dipole correction) relaxed up to 6 Å on each side of the interface, and the same atoms of each slab alone, for up to three pairs of endings. The values are those of the pair with the highest work of separation less the cost of its two cuts, which is the potential's less what the bare slabs gain in DFT. Band edges are those of the unstrained bulk crystals in HSE06, plus any spin–orbit shift from r²SCAN in VASP, lined up by the atoms' potentials in each slab's middle, and followed to the interface along any field there.", "check_against_measurements": {"summary": "The valence offsets were compared with published measurements on 103 pairs, whatever face was measured, and the conduction offsets on 40, many of them derived from measured gaps. They were 0.91 and 0.93 eV off (root mean square). Half of the valence offsets were within 0.38 eV, but 19 missed by over 1 eV, and the worst by 3.9 eV. Sorted afterwards, those with a face that is said to be made neutral by a partly filled plane, or with a warning of a field, did no better than predicting no change, and those with a gap of over 6 eV were about 1.2 eV off. The work and the dipole are unchecked. About a fifth of the library was added after this comparison: most of its magnets, ordered alloys and semimetals, every crystal of over 24 atoms, and those with Pr, Nd or a noble gas.", "properties": {"valence offset": {"bar": "missed, with a mean error in a change of 0.92 eV, against a bar of 0.35 and 1.76 for predicting no change", "least_change_taken_as_resolved": "0.95 eV"}, "conduction offset": {"bar": "missed, with a mean error in a change of 0.70 eV, against a bar of 0.35 and 1.42 for predicting no change", "least_change_taken_as_resolved": "0.95 eV"}}}, "warnings": ["Nothing tests how far the two crystals would react in time, or whether this interface could be grown. Other faces, endings or oxygen contents can give very different values."], "caution": "Some of these results are doubtful; see the notes after them.", "substrate": {"formula": "Cu2CdSiS4", "space_group": "Pmn2_1", "lattice_lengths_A": [7.579, 6.415, 6.223], "face": "(010)", "cells_in_the_ending": 1, "outer_planes_before_relaxing": "Cu₂S₂, SiS at 0.9 Å, CdS at 1.2 Å", "on_the_relaxed_bare_face": "each element's outermost atom lies at a depth of 0.0 Å for S, 0.7 Å for Cu, 1.0 Å for Si and 1.3 Å for Cd", "hse06_gap_eV": 2.36, "r2scan_rvv10_gap_without_spin_orbit_coupling_eV": 1.44, "spin_orbit_coupling_included": true, "bare_ionisation_energy_eV": 5.95, "bare_electron_affinity_eV": 3.59}, "film": {"formula": "Te3SeO8", "space_group": "P-1", "lattice_lengths_A": [4.82, 6.884, 11.48], "face": "(001)", "cells_in_the_ending": 1, "outer_planes_before_relaxing": "SeO, O at 0.8 Å, TeO₂ at 1.5 Å, TeO₂ at 2.8 Å", "on_the_relaxed_bare_face": "each element's outermost atom lies at a depth of 0.0 Å for O, 0.3 Å for Se and 1.3 Å for Te", "note": "The lattice lengths are the unstrained crystal's, and the bare levels the strained film's.", "hse06_gap_eV": 3.92, "r2scan_rvv10_gap_without_spin_orbit_coupling_eV": 3.23, "spin_orbit_coupling_included": true, "bare_ionisation_energy_eV": 6.87, "bare_electron_affinity_eV": 2.96}, "fit": "3 cells of Te₃SeO₈(001) on 2 of Cu₂CdSiS₄(010), with [110] along [101], in 94.3 Å² and 272 atoms; the film is strained by +4.8% and −3.7% in the plane and −0.6% along its normal", "values": {"valence_offset_eV": -1.68, "conduction_offset_eV": -0.12, "work_of_separation_J_per_m2": 0.33, "shortest_distance_across_A": 2.2, "interface_dipole_eV": -0.76, "alignment": "between types I and II, as the two conduction edges are nearly level"}, "standard_errors": {}, "definitions": {"valence_offset_eV": "The film's valence edge less the substrate's.", "conduction_offset_eV": "The film's conduction edge less the substrate's.", "work_of_separation_J_per_m2": "The energy to part the interface into two relaxed slabs, with the film still strained.", "shortest_distance_across_A": "The shortest distance between an atom of the substrate and one of the film.", "interface_dipole_eV": "How far joining raises the film's levels against the substrate's, from where a common vacuum level puts them."}, "search": ["the learned potential PET-MAD, with D3's dispersion, relaxed 32 placings, and has a work of separation of 0.35 J/m² for this one", "Cu₂CdSiS₄ ends, before relaxing and in one cell of its face, in Cu₂S₂, SiS at 0.9 Å, CdS at 1.2 Å", "Te₃SeO₈ ends, before relaxing and in one cell of its face, in SeO, O at 0.8 Å, TeO₂ at 1.5 Å, TeO₂ at 2.8 Å"], "other_endings": [], "bonding": "shortest distance across 2.20 Å (O–Cu, the film's atom first); contacts within 1.17 times their covalent radii and 0.7 Å of both atoms' shortest: O–Cu 2.1 per nm² at 2.20–2.28 Å", "structure": {"cell_A": [[6.223, 7.579, 0.0], [-6.223, 7.579, 0.0], [0.0, 0.0, 60.48]], "symbols": "S S Cu Cu S Si Cd S S Cd Si S Cu Cu S S S S Cu Cu S Si Cd S S Cd Si S Cu Cu S S S S Cu Cu S Si Cd S S Cd Si S Cu Cu S S S S Cu Cu S Si Cd S S Cd Si S Cu Cu S S S S Cu Cu S Si Cd S S Cd Si S Cu Cu S S S S Cu Cu S Si Cd S S Cd Si S Cu Cu S S S S Cu Cu S Si Cd S S Cd Si S Cu Cu S S S S Cu Cu S Si Cd S S Cd Si S Cu Cu S S O Se O Te O O Te O O Te O O O O Te O O Te O O Te O Se O O Se O Te O O Te O O Te O O O O Te O O Te O O Te O Se O O Se O Te O O Te O O Te O O O O Te O O Te O O Te O Se O O Se O Te O O Te O O Te O O O O Te O O Te O O Te O Se O O Se O Te O O Te O O Te O O O O Te O O Te O O Te O Se O O Se O Te O O Te O O Te O O O O Te O O Te O O Te O Se O", "substrate_atoms": 128, "positions_from_the_learned_potential_A": [[0.82, 1.71, 7.03], [0.82, 5.88, 7.03], [-3.33, 9.42, 7.77], [2.9, 5.73, 7.77], [-2.08, 7.58, 7.78], [-6.16, 7.58, 8.05], [0.12, 3.8, 8.28], [-2.46, 11.37, 8.44], [-5.64, 7.58, 10.15], [-3.09, 7.58, 10.19], [-3.07, 11.37, 10.49], [1.02, 3.79, 10.66], [0.01, 9.44, 11.34], [0.01, 13.31, 11.34], [-2.26, 9.65, 11.47], [3.96, 5.52, 11.47], [0.84, 1.7, 13.49], [0.84, 5.88, 13.49], [-3.11, 9.49, 13.6], [3.11, 5.67, 13.6], [-2.09, 7.58, 14.33], [-6.18, 7.58, 14.52], [0.02, 3.79, 14.71], [-2.52, 11.37, 14.78], [-5.63, 7.58, 16.59], [-3.09, 7.58, 16.66], [-3.07, 11.37, 16.85], [1.02, 3.79, 17.03], [-0.0, 9.46, 17.76], [-0.0, 13.28, 17.76], [-2.27, 9.67, 17.87], [3.95, 5.49, 17.87], [0.84, 1.7, 19.91], [0.84, 5.88, 19.91], [-3.11, 9.49, 20.02], [3.11, 5.67, 20.02], [-2.09, 7.58, 20.75], [-6.18, 7.58, 20.93], [0.02, 3.79, 21.12], [-2.52, 11.37, 21.19], [-5.63, 7.58, 23.0], [-3.09, 7.58, 23.07], [-3.07, 11.37, 23.26], [1.02, 3.79, 23.45], [-0.0, 9.46, 24.18], [-0.0, 13.28, 24.18], [-2.27, 9.67, 24.29], [3.95, 5.49, 24.29], [0.84, 1.73, 26.31], [0.83, 5.85, 26.32], [-3.11, 9.49, 26.43], [3.1, 5.66, 26.43], [-2.09, 7.58, 27.16], [-6.17, 7.6, 27.31], [0.04, 3.79, 27.63], [-2.57, 11.37, 27.6], [-5.59, 7.63, 29.37], [-3.03, 7.58, 29.53], [-3.06, 11.38, 29.71], [1.01, 3.76, 29.97], [-0.16, 9.52, 30.01], [-0.2, 13.23, 29.97], [-2.25, 9.68, 30.71], [3.95, 5.52, 30.7], [0.82, 9.29, 7.03], [0.82, 13.46, 7.03], [2.9, 9.42, 7.77], [-3.33, 5.73, 7.77], [4.14, 7.58, 7.78], [0.07, 7.58, 8.05], [0.12, 11.38, 8.28], [-2.46, 3.79, 8.44], [0.58, 7.58, 10.15], [3.13, 7.58, 10.19], [-3.07, 3.79, 10.49], [1.02, 11.37, 10.66], [0.01, 1.86, 11.34], [0.01, 5.73, 11.34], [3.96, 9.65, 11.47], [-2.26, 5.52, 11.47], [0.84, 9.28, 13.49], [0.84, 13.46, 13.49], [3.11, 9.49, 13.6], [-3.11, 5.67, 13.6], [4.13, 7.58, 14.33], [0.04, 7.58, 14.52], [0.02, 11.37, 14.71], [-2.52, 3.79, 14.78], [0.59, 7.58, 16.59], [3.13, 7.58, 16.66], [-3.07, 3.79, 16.85], [1.02, 11.37, 17.03], [-0.0, 1.88, 17.76], [-0.0, 5.7, 17.76], [3.95, 9.67, 17.87], [-2.27, 5.49, 17.87], [0.84, 9.28, 19.91], [0.84, 13.46, 19.91], [3.11, 9.49, 20.02], [-3.11, 5.67, 20.02], [4.13, 7.58, 20.75], [0.04, 7.58, 20.93], [0.02, 11.37, 21.12], [-2.52, 3.79, 21.19], [0.59, 7.58, 23.0], [3.13, 7.58, 23.07], [-3.07, 3.79, 23.26], [1.02, 11.37, 23.45], [-0.0, 1.88, 24.18], [-0.0, 5.7, 24.18], [3.95, 9.67, 24.29], [-2.27, 5.49, 24.29], [0.85, 9.26, 26.31], [0.86, 13.47, 26.3], [3.12, 9.5, 26.44], [-3.09, 5.66, 26.44], [4.14, 7.58, 27.11], [0.04, 7.56, 27.33], [-0.03, 11.37, 27.46], [-2.49, 3.79, 27.58], [0.63, 7.53, 29.4], [3.21, 7.62, 29.47], [-3.05, 3.79, 29.66], [1.01, 11.39, 29.79], [-0.19, 1.86, 30.45], [-0.1, 5.66, 30.49], [3.83, 9.69, 30.75], [-2.34, 5.48, 30.73], [-4.59, 9.15, 53.45], [-5.77, 7.96, 53.16], [-0.89, 1.35, 52.66], [2.91, 7.83, 52.11], [4.07, 6.32, 52.09], [-5.27, 7.21, 51.72], [-1.06, 12.72, 50.84], [1.77, 2.19, 50.68], [3.7, 8.98, 50.61], [-4.63, 8.22, 49.44], [-0.25, 1.16, 49.36], [4.23, 6.09, 49.3], [-4.1, 9.44, 48.03], [0.36, 14.37, 47.89], [4.72, 7.27, 47.85], [-3.63, 6.51, 46.65], [4.6, 5.72, 46.6], [1.16, 2.7, 46.46], [5.43, 8.29, 45.56], [-3.97, 9.09, 45.26], [3.47, 5.09, 45.2], [0.91, 13.99, 44.63], [5.89, 7.5, 44.11], [4.61, 6.42, 43.82], [-2.84, 11.37, 42.36], [2.11, 2.69, 42.08], [0.87, 13.87, 41.55], [-1.68, 12.66, 40.97], [-0.49, 1.06, 40.91], [2.58, 6.96, 40.62], [-5.6, 7.47, 39.71], [3.41, 4.46, 39.57], [-0.8, 13.75, 39.51], [3.28, 7.96, 38.33], [-4.8, 5.92, 38.28], [-0.34, 0.73, 38.15], [-2.47, 11.68, 36.87], [-4.21, 9.01, 36.82], [0.18, 1.97, 36.74], [4.32, 6.27, 35.56], [0.01, 0.45, 35.45], [2.82, 5.04, 35.34], [0.71, 13.08, 34.43], [3.94, 8.95, 34.1], [5.03, 7.41, 34.08], [2.71, 6.41, 33.58], [1.41, 2.34, 33.07], [0.19, 1.28, 32.55], [1.63, 11.67, 53.45], [0.45, 10.49, 53.16], [-0.89, 11.46, 52.66], [-3.31, 10.35, 52.11], [-2.15, 8.85, 52.09], [0.95, 9.74, 51.72], [-1.06, 7.67, 50.84], [1.77, 12.29, 50.68], [-2.53, 11.5, 50.61], [1.59, 10.75, 49.44], [-0.25, 11.27, 49.36], [-1.99, 8.62, 49.3], [2.12, 11.97, 48.03], [0.36, 9.32, 47.89], [-1.5, 9.79, 47.85], [2.59, 9.04, 46.65], [-1.63, 8.25, 46.6], [1.16, 12.8, 46.46], [-0.8, 10.82, 45.56], [2.25, 11.62, 45.26], [-2.75, 7.62, 45.2], [0.91, 8.94, 44.63], [-0.33, 10.03, 44.11], [-1.62, 8.95, 43.82], [-2.84, 6.31, 42.36], [-4.11, 5.21, 42.08], [0.87, 8.82, 41.55], [-1.68, 7.61, 40.97], [-0.49, 11.17, 40.91], [-3.64, 9.49, 40.62], [0.62, 10.0, 39.71], [-2.81, 6.98, 39.57], [-0.8, 8.7, 39.51], [-2.94, 10.49, 38.33], [1.42, 8.44, 38.28], [-0.34, 10.83, 38.15], [-2.42, 6.6, 36.88], [2.02, 11.55, 36.78], [0.16, 12.05, 36.73], [-1.94, 8.78, 35.62], [-0.02, 10.5, 35.52], [-3.41, 7.57, 35.38], [0.77, 8.06, 34.36], [-2.28, 11.44, 34.1], [-1.15, 9.9, 34.08], [-3.6, 8.79, 33.61], [1.28, 12.31, 33.03], [0.23, 10.99, 32.81], [1.63, 6.62, 53.45], [0.45, 5.44, 53.16], [-0.89, 6.41, 52.66], [-3.31, 5.3, 52.11], [-2.15, 3.8, 52.09], [0.95, 4.69, 51.72], [-1.06, 2.61, 50.84], [1.77, 7.24, 50.68], [-2.53, 6.45, 50.61], [1.59, 5.69, 49.44], [-0.25, 6.22, 49.36], [-1.99, 3.57, 49.3], [2.12, 6.92, 48.03], [0.36, 4.26, 47.89], [-1.5, 4.74, 47.85], [2.59, 3.98, 46.65], [-1.63, 3.19, 46.6], [1.16, 7.75, 46.46], [-0.8, 5.76, 45.56], [2.25, 6.56, 45.26], [3.47, 10.15, 45.2], [0.91, 3.88, 44.63], [-0.33, 4.97, 44.11], [-1.62, 3.89, 43.82], [3.39, 8.84, 42.36], [2.11, 7.74, 42.08], [0.87, 3.76, 41.55], [-1.68, 2.56, 40.97], [-0.49, 6.12, 40.91], [-3.64, 4.43, 40.62], [0.62, 4.95, 39.71], [3.41, 9.51, 39.57], [-0.8, 3.65, 39.51], [-2.94, 5.43, 38.33], [1.42, 3.39, 38.28], [-0.34, 5.78, 38.15], [3.76, 9.15, 36.87], [2.03, 6.49, 36.78], [0.17, 7.0, 36.73], [-1.92, 3.74, 35.58], [0.0, 5.49, 35.45], [2.8, 10.11, 35.36], [0.8, 2.99, 34.53], [-2.26, 6.44, 34.1], [-1.2, 4.87, 34.07], [2.69, 11.47, 33.6], [1.39, 7.34, 32.96], [0.27, 6.11, 32.58]], "relaxed_positions_A": [[0.82, 1.71, 7.03], [0.82, 5.88, 7.03], [-3.33, 9.42, 7.77], [2.9, 5.73, 7.77], [-2.08, 7.58, 7.78], [-6.16, 7.58, 8.05], [0.12, 3.8, 8.28], [-2.46, 11.37, 8.44], [-5.64, 7.58, 10.15], [-3.09, 7.58, 10.19], [-3.07, 11.37, 10.49], [1.02, 3.79, 10.66], [0.01, 9.44, 11.34], [0.01, 13.31, 11.34], [-2.26, 9.65, 11.47], [3.96, 5.52, 11.47], [0.84, 1.7, 13.49], [0.84, 5.88, 13.49], [-3.11, 9.49, 13.6], [3.11, 5.67, 13.6], [-2.09, 7.58, 14.33], [-6.18, 7.58, 14.52], [0.02, 3.79, 14.71], [-2.52, 11.37, 14.78], [-5.63, 7.58, 16.59], [-3.09, 7.58, 16.66], [-3.07, 11.37, 16.85], [1.02, 3.79, 17.03], [-0.0, 9.46, 17.76], [-0.0, 13.28, 17.76], [-2.27, 9.67, 17.87], [3.95, 5.49, 17.87], [0.84, 1.7, 19.91], [0.84, 5.88, 19.91], [-3.11, 9.49, 20.02], [3.11, 5.67, 20.02], [-2.09, 7.58, 20.75], [-6.18, 7.58, 20.93], [0.02, 3.79, 21.12], [-2.52, 11.37, 21.19], [-5.63, 7.58, 23.0], [-3.09, 7.58, 23.07], [-3.07, 11.37, 23.26], [1.02, 3.79, 23.45], [-0.0, 9.46, 24.18], [-0.0, 13.28, 24.18], [-2.27, 9.67, 24.29], [3.95, 5.49, 24.29], [0.84, 1.72, 26.32], [0.83, 5.85, 26.32], [-3.11, 9.48, 26.43], [3.1, 5.67, 26.43], [-2.1, 7.58, 27.17], [-6.18, 7.59, 27.32], [0.04, 3.79, 27.62], [-2.57, 11.37, 27.61], [-5.6, 7.62, 29.39], [-3.04, 7.56, 29.53], [-3.05, 11.37, 29.72], [1.01, 3.76, 29.96], [-0.15, 9.51, 30.04], [-0.2, 13.22, 30.0], [-2.26, 9.66, 30.72], [3.94, 5.5, 30.72], [0.82, 9.29, 7.03], [0.82, 13.46, 7.03], [2.9, 9.42, 7.77], [-3.33, 5.73, 7.77], [4.14, 7.58, 7.78], [0.07, 7.58, 8.05], [0.12, 11.38, 8.28], [-2.46, 3.79, 8.44], [0.58, 7.58, 10.15], [3.13, 7.58, 10.19], [-3.07, 3.79, 10.49], [1.02, 11.37, 10.66], [0.01, 1.86, 11.34], [0.01, 5.73, 11.34], [3.96, 9.65, 11.47], [-2.26, 5.52, 11.47], [0.84, 9.28, 13.49], [0.84, 13.46, 13.49], [3.11, 9.49, 13.6], [-3.11, 5.67, 13.6], [4.13, 7.58, 14.33], [0.04, 7.58, 14.52], [0.02, 11.37, 14.71], [-2.52, 3.79, 14.78], [0.59, 7.58, 16.59], [3.13, 7.58, 16.66], [-3.07, 3.79, 16.85], [1.02, 11.37, 17.03], [-0.0, 1.88, 17.76], [-0.0, 5.7, 17.76], [3.95, 9.67, 17.87], [-2.27, 5.49, 17.87], [0.84, 9.28, 19.91], [0.84, 13.46, 19.91], [3.11, 9.49, 20.02], [-3.11, 5.67, 20.02], [4.13, 7.58, 20.75], [0.04, 7.58, 20.93], [0.02, 11.37, 21.12], [-2.52, 3.79, 21.19], [0.59, 7.58, 23.0], [3.13, 7.58, 23.07], [-3.07, 3.79, 23.26], [1.02, 11.37, 23.45], [-0.0, 1.88, 24.18], [-0.0, 5.7, 24.18], [3.95, 9.67, 24.29], [-2.27, 5.49, 24.29], [0.84, 9.26, 26.32], [0.85, 13.46, 26.31], [3.11, 9.49, 26.43], [-3.11, 5.66, 26.43], [4.14, 7.58, 27.13], [0.04, 7.56, 27.34], [-0.04, 11.37, 27.45], [-2.49, 3.79, 27.58], [0.63, 7.52, 29.4], [3.19, 7.6, 29.47], [-3.05, 3.78, 29.66], [1.02, 11.38, 29.79], [-0.19, 1.88, 30.44], [-0.1, 5.65, 30.49], [3.83, 9.67, 30.75], [-2.33, 5.47, 30.73], [-4.61, 9.16, 53.45], [-5.79, 7.97, 53.15], [-0.91, 1.36, 52.66], [2.89, 7.83, 52.11], [4.05, 6.33, 52.08], [-5.29, 7.22, 51.72], [-1.08, 12.73, 50.83], [1.75, 2.2, 50.67], [3.68, 8.99, 50.6], [-4.65, 8.23, 49.43], [-0.27, 1.17, 49.36], [4.22, 6.1, 49.3], [-4.12, 9.45, 48.02], [0.34, 14.38, 47.88], [4.71, 7.27, 47.84], [-3.65, 6.52, 46.64], [4.58, 5.73, 46.6], [1.14, 2.71, 46.46], [5.41, 8.3, 45.55], [-3.99, 9.1, 45.25], [3.45, 5.1, 45.19], [0.89, 14.0, 44.62], [5.87, 7.51, 44.1], [4.59, 6.43, 43.81], [-2.86, 11.38, 42.35], [2.1, 2.7, 42.07], [0.85, 13.88, 41.54], [-1.7, 12.67, 40.96], [-0.51, 1.07, 40.91], [2.56, 6.97, 40.62], [-5.62, 7.48, 39.7], [3.39, 4.47, 39.56], [-0.82, 13.76, 39.51], [3.26, 7.97, 38.32], [-4.82, 5.92, 38.28], [-0.36, 0.73, 38.14], [-2.49, 11.69, 36.87], [-4.21, 9.0, 36.85], [0.18, 1.96, 36.74], [4.31, 6.29, 35.56], [0.01, 0.44, 35.47], [2.84, 5.05, 35.33], [0.71, 13.09, 34.44], [3.97, 8.98, 34.14], [5.05, 7.43, 34.09], [2.71, 6.44, 33.58], [1.41, 2.32, 33.08], [0.2, 1.23, 32.59], [1.61, 11.68, 53.45], [0.43, 10.5, 53.15], [-0.91, 11.47, 52.66], [-3.33, 10.36, 52.11], [-2.17, 8.86, 52.08], [0.93, 9.75, 51.72], [-1.08, 7.67, 50.83], [1.75, 12.3, 50.67], [-2.55, 11.51, 50.6], [1.57, 10.76, 49.43], [-0.27, 11.28, 49.36], [-2.01, 8.63, 49.3], [2.1, 11.98, 48.02], [0.34, 9.33, 47.88], [-1.52, 9.8, 47.84], [2.57, 9.04, 46.64], [-1.65, 8.25, 46.6], [1.14, 12.81, 46.46], [-0.81, 10.82, 45.55], [2.23, 11.62, 45.25], [-2.77, 7.63, 45.19], [0.89, 8.94, 44.62], [-0.35, 10.04, 44.1], [-1.64, 8.95, 43.81], [-2.86, 6.32, 42.35], [-4.13, 5.22, 42.07], [0.85, 8.83, 41.54], [-1.7, 7.62, 40.96], [-0.51, 11.18, 40.91], [-3.66, 9.5, 40.62], [0.6, 10.01, 39.7], [-2.83, 6.99, 39.56], [-0.82, 8.71, 39.51], [-2.96, 10.5, 38.32], [1.4, 8.45, 38.28], [-0.36, 10.84, 38.14], [-2.45, 6.6, 36.89], [2.02, 11.54, 36.82], [0.17, 12.05, 36.74], [-1.95, 8.8, 35.63], [-0.01, 10.5, 35.54], [-3.4, 7.58, 35.37], [0.77, 8.07, 34.38], [-2.26, 11.46, 34.13], [-1.14, 9.91, 34.1], [-3.58, 8.82, 33.62], [1.28, 12.32, 33.04], [0.24, 10.99, 32.84], [1.61, 6.63, 53.45], [0.43, 5.45, 53.15], [-0.91, 6.42, 52.66], [-3.33, 5.31, 52.11], [-2.17, 3.8, 52.08], [0.93, 4.69, 51.72], [-1.08, 2.62, 50.83], [1.75, 7.25, 50.67], [-2.55, 6.46, 50.6], [1.57, 5.7, 49.43], [-0.27, 6.22, 49.36], [-2.01, 3.58, 49.3], [2.1, 6.93, 48.02], [0.34, 4.27, 47.88], [-1.52, 4.75, 47.84], [2.57, 3.99, 46.64], [-1.65, 3.2, 46.6], [1.14, 7.76, 46.46], [-0.81, 5.77, 45.55], [2.23, 6.57, 45.25], [3.45, 10.15, 45.19], [0.89, 3.89, 44.62], [-0.35, 4.98, 44.1], [-1.64, 3.9, 43.81], [3.37, 8.85, 42.35], [2.1, 7.75, 42.07], [0.85, 3.77, 41.54], [-1.7, 2.57, 40.96], [-0.51, 6.13, 40.91], [-3.66, 4.44, 40.62], [0.6, 4.95, 39.7], [3.39, 9.52, 39.56], [-0.82, 3.66, 39.51], [-2.96, 5.44, 38.32], [1.4, 3.4, 38.28], [-0.36, 5.79, 38.14], [3.73, 9.15, 36.87], [2.02, 6.48, 36.82], [0.18, 7.0, 36.74], [-1.94, 3.76, 35.59], [0.01, 5.49, 35.47], [2.81, 10.12, 35.35], [0.81, 2.99, 34.54], [-2.23, 6.46, 34.13], [-1.19, 4.89, 34.09], [2.69, 11.5, 33.62], [1.37, 7.35, 32.97], [0.25, 6.11, 32.62]], "largest_force_eV_per_A": 0.068}, "notes_on_the_results": {"warnings": ["In the joined cell, through much of the slab of Te₃SeO₈, some distances between neighbours have changed by about 0.3 Å beyond any strain, so it may no longer have the structure that is named."]}, "run_times": ["structure search with the learned potential PET-MAD and D3 (272 atoms): 968 s on 16 vCPUs (AMD EPYC).", "r²SCAN+rVV10 potentials and edges of a bulk crystal in our DFT code, 2 runs (16 to 24 atoms): 8 to 10 s each on 16 vCPUs (AMD EPYC).", "HSE06 band edges of a bulk crystal in our DFT code, 2 runs (16 to 24 atoms): 22 to 25 s each on 16 vCPUs (AMD EPYC).", "r²SCAN+rVV10 relaxation of a slab in our DFT code, 3 runs (128 to 272 atoms): 144 to 1,032 s each on 16 vCPUs (AMD EPYC, Intel Xeon).", "r²SCAN+rVV10 single point of a slab in our DFT code, 3 runs (128 to 272 atoms): 58 to 343 s each on 16 vCPUs (Intel Xeon)."]}